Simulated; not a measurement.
{"series": "Competing phases: perovskite SrTiO₃ with n times 1 Ca for Sr and 1 Hf for Ti, with its cations in a quasi-random order, stress-free", "what_changes": "the share", "about": "These values are gathered from the members' own records, and the series may have further members that aren't given here. A pair of members is compared in the methods that have both. The methods disagree on it if two put it in opposite orders, each by more than any stated margin, and it's otherwise too close to tell if one is within that margin. Signs are counted likewise. A percentage is null where the mean size is within the margin. Agreement between methods doesn't show that they're right.", "quantities": [{"quantity": "its energy over the compounds into which it could split, in meV per formula unit", "methods_and_checks": ["DFT in VASP at 0 K, in small ordered cells, from structures that the learned potential PET-MAD proposed. Each functional has its own relaxations, but for HSE06, which is on the r²SCAN+rVV10 structures. For such cells it has no check against measurements. A doped cell is one arrangement in one shape of cell, either of which can decide the sign of a change."], "members": [{"member": "n = 1 in 8 formula units, Sr₇CaTi₇HfO₂₄", "r²SCAN+rVV10": 70.4, "PBEsol": 63.8, "LDA": 73.2, "HSE06": 66.0}, {"member": "n = 2 in 8 formula units, Sr₆Ca₂Ti₆Hf₂O₂₄", "note": "As the cell repeats, its added Ca and Hf atoms form endless rows of sites under 4 Å apart. ", "r²SCAN+rVV10": 106.4, "PBEsol": 96.3, "LDA": 111.2, "HSE06": 98.5}, {"member": "n = 4 in 8 formula units, Sr₄Ca₄Ti₄Hf₄O₂₄", "note": "As the cell repeats, its added Ca and Hf atoms form an endless network of sites under 4 Å apart. ", "r²SCAN+rVV10": 145.0, "PBEsol": 135.1, "LDA": 150.0, "HSE06": 137.4}, {"member": "n = 6 in 8 formula units, Sr₂Ca₆Ti₂Hf₆O₂₄", "note": "As the cell repeats, its remaining Sr and Ti atoms form endless rows of sites under 4 Å apart. ", "r²SCAN+rVV10": 103.5, "PBEsol": 94.7, "LDA": 105.7, "HSE06": 97.1}], "agreement": {"margin": 1.5, "all methods": {"on_each_member's_sign": {"agree": 4, "disagree": 0}, "on_each_pair's_order": {"agree": 5, "disagree": 0, "too_close_to_tell": 1}}, "PBEsol against r²SCAN+rVV10": {"on_each_member's_sign": {"agree": 4, "disagree": 0}, "on_each_pair's_order": {"agree": 6, "disagree": 0}, "mean_difference": -8.85, "mean_absolute_difference_as_percent_of_the_mean_size": 8.3, "mean_absolute_difference_in_changes_between_members_as_percent_of_their_mean_size": 5.1}, "LDA against r²SCAN+rVV10": {"on_each_member's_sign": {"agree": 4, "disagree": 0}, "on_each_pair's_order": {"agree": 6, "disagree": 0}, "mean_difference": 3.7, "mean_absolute_difference_as_percent_of_the_mean_size": 3.5, "mean_absolute_difference_in_changes_between_members_as_percent_of_their_mean_size": 4.6}, "HSE06 against r²SCAN+rVV10": {"on_each_member's_sign": {"agree": 4, "disagree": 0}, "on_each_pair's_order": {"agree": 5, "disagree": 0, "too_close_to_tell": 1}, "mean_difference": -6.58, "mean_absolute_difference_as_percent_of_the_mean_size": 6.2, "mean_absolute_difference_in_changes_between_members_as_percent_of_their_mean_size": 5.2}}}]}